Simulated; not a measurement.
{"formula": "EuB12H12", "space_group": "P31c", "property": "Bader charges", "method": {"name": "r²SCAN, with Bader's analysis of the density", "program": "our DFT code", "known_error": "In our tests on over 100 crystals, our DFT code's and VASP's mean charges of an element differed by 0.01 e in the median, and by about 0.3 e at most, in perchlorates, where our DFT code's match a calculation with all the electrons."}, "notes": ["Sites are numbered by element in the order of the structure's list, and are given only where an element's atoms differ by 0.05 e or more.", "A Bader charge is not an oxidation state: in a salt it's usually smaller, and in an alloy it also counts how the atoms share the space.", "Our own script averages the atoms' charges, and gives any maximum of the density on a bond between two like atoms of a non-metal or metalloid to those atoms.", "The remaining notes are on the crystal's structure and ground state.", "r²SCAN can make the volume of a compound of divalent Eu 5% too small.", "r²SCAN puts europium's filled 4f states too high, so the real gap may be much wider than r²SCAN's.", "r²SCAN can choose the wrong magnetic order, or give one to a crystal that really has none."], "caution": "The crystal's structure or ground state is in some doubt; see the notes after the results.", "values": {"mean_charges_e": {"Eu": 1.61, "B": 0.5, "H": -0.63}, "charges_of_unlike_sites_e": {"B1": 0.47, "B2": 0.56, "B3": 0.48, "B4": 0.49}, "mean_basin_volumes_Å3": {"Eu": 19.6, "B": 6.5, "H": 10.4}}, "structure": {"cell": {"a": 6.984, "c": 11.364}, "sites": [["Eu", "2b", "1/3", "2/3", -0.0022], ["B", "6c", 0.07, 0.4718, 0.3413], ["B", "6c", 0.1364, 0.7345, 0.3978], ["B", "6c", 0.1706, 0.5447, 0.4868], ["B", "6c", 0.2126, 0.7097, 0.2519], ["H", "6c", -0.0016, 0.7826, 0.4196], ["H", "6c", 0.0585, 0.4575, 0.5715], ["H", "6c", 0.1163, 0.4503, 0.8177], ["H", "6c", 0.1265, 0.7415, 0.1686]], "relaxed_in": "r²SCAN", "starting_structure": "a guess, made by putting other elements into another crystal's structure, and relaxing or resizing it with learned potentials"}, "ground_state": {"method": "r²SCAN", "program": "our DFT code", "energy_above_hull_meV_per_atom": 0, "magnetic_order": "ferromagnetic", "kind_of_order_is_decided_in_this_method": false}, "notes_on_the_results": {"notes": ["The basins leave out 7% of the cell, where the density is under 0.001 electrons per bohr³.", "The remaining notes are on the crystal's structure and ground state.", "The magnetic order is undecided, since the lowest states are too close to rank with confidence.", "The gap depends on the order: in r²SCAN and on the same k-points, another state, with opposed spins and no net moment, has a gap that is 0.07 eV wider."]}, "run_times": {"this_property": ["Our DFT code, r²SCAN single point with Bader charges (50 atoms, 81 k-points, spin-polarised): 84 s on 16 vCPUs (Intel Xeon)."]}}